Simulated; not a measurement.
{"material": "amorphous Sr₅₁Si₃₉Sc₁₀ oxynitride with 32% N", "family": "silicate, aluminate and oxynitride glasses", "design": {"Al": 0, "Mg": 0, "Sr": 51, "La": 0, "Y": 0, "Sc": 10, "Ta": 0, "Ti": 0, "nitrogen": 32}, "nominal_atomic_percent": {"Sr": 22.75, "Si": 17.4, "Sc": 4.46, "O": 37.66, "N": 17.72}, "method": "One small cell of this glass, which a learned potential quenched from the melt. r²SCAN in the DFT code relaxed the atoms without spin, in a cell whose volume the potential had set, and HSE06 was run on the result. A gap lies between a cell's highest filled and lowest empty levels at Γ, so tail and defect states count. The formation energy is from the elements' crystals and O₂ and N₂ molecules, with no correction. The quench is many orders of magnitude faster than any real melt's, and the glass has no hydrogen or pores, so a deposited film may be denser or lighter. This composition may crystallise, unmix or lose nitrogen when it is really melted.", "check_against_measurements": "None of these values has been checked against measurements.", "atoms_in_the_cell": {"N": 14, "O": 29, "Sc": 4, "Si": 13, "Sr": 18}, "shows_crystalline_order": false, "formation_energy_ev_per_atom": -2.518, "r2scan_gap_ev": 2.748, "hse06_gap_ev": 3.539, "relaxation": {"converged": true, "steps": 12, "energy_change_ev": -0.196, "largest_force_left_ev_per_angstrom": 0.036}, "structure_from_the_learned_potential": {"cubic_cell_side_angstrom": 10.595, "positions_angstrom": {"N": [[3.079, 9.914, 5.097], [8.717, 2.767, 0.52], [6.975, 1.1, 7.35], [1.167, 7.88, 6.334], [4.884, 9.711, 7.141], [1.518, 1.399, 3.072], [5.035, 0.703, 9.546], [7.042, 0.555, 1.203], [0.479, 5.061, 7.009], [0.853, 8.042, 9.146], [10.181, 2.89, 8.714], [2.043, 10.17, 7.632], [1.002, 2.548, 0.448], [6.936, 9.564, 9.308]], "O": [[8.023, 2.156, 3.093], [5.927, 0.969, 4.52], [8.859, 3.44, 6.235], [6.506, 8.718, 3.835], [5.924, 3.885, 5.996], [0.853, 2.723, 6.322], [2.731, 4.482, 5.295], [4.303, 4.232, 10.376], [1.242, 4.119, 2.577], [4.655, 5.251, 2.208], [3.927, 6.748, 8.958], [3.615, 1.544, 6.784], [2.022, 7.452, 0.921], [2.758, 3.949, 7.897], [10.069, 8.592, 0.874], [9.019, 10.104, 4.042], [7.374, 5.897, 9.789], [3.531, 2.817, 1.917], [9.205, 7.03, 6.865], [9.968, 9.758, 7.566], [3.506, 7.376, 4.825], [5.051, 9.249, 0.844], [1.611, 10.022, 0.332], [8.233, 5.644, 2.493], [1.37, 8.494, 3.63], [10.132, 4.949, 10.569], [10.448, 6.164, 4.61], [6.222, 3.291, 1.406], [6.152, 7.116, 6.06]], "Sc": [[8.216, 4.899, 0.672], [7.165, 10.585, 3.316], [5.08, 8.735, 5.265], [7.016, 2.241, 5.697]], "Si": [[2.208, 8.421, 5.021], [10.19, 3.53, 7.185], [1.759, 2.69, 1.993], [0.976, 8.499, 0.192], [4.642, 3.878, 1.3], [5.951, 10.588, 8.197], [10.222, 3.299, 10.386], [3.415, 10.528, 6.682], [0.838, 8.981, 7.729], [6.02, 10.333, 0.044], [7.475, 2.171, 1.529], [0.017, 6.534, 6.184], [1.861, 4.072, 6.564]], "Sr": [[7.994, 9.119, 6.234], [3.036, 9.978, 2.306], [2.015, 1.675, 8.961], [2.33, 6.085, 3.039], [9.776, 3.964, 3.728], [9.517, 7.802, 3.087], [3.804, 2.332, 4.492], [10.259, 0.464, 1.699], [5.015, 2.918, 8.364], [0.535, 0.433, 5.186], [5.323, 6.763, 0.178], [1.937, 5.574, 9.708], [6.285, 5.902, 3.902], [4.109, 5.998, 6.783], [8.718, 0.868, 9.053], [7.469, 5.429, 7.305], [3.504, 9.005, 9.374], [8.898, 7.824, 9.408]]}}, "structure_relaxed_by_dft": {"cubic_cell_side_angstrom": 10.595, "positions_angstrom": {"N": [[3.088, 9.901, 5.124], [8.627, 2.761, 0.377], [6.937, 1.117, 7.444], [1.13, 7.924, 6.303], [4.895, 9.727, 7.16], [1.512, 1.404, 3.09], [4.991, 0.647, 9.594], [7.005, 0.508, 1.231], [0.5, 5.067, 6.993], [0.848, 8.053, 9.144], [10.205, 2.879, 8.694], [2.039, 10.184, 7.649], [0.923, 2.512, 0.496], [6.932, 9.541, 9.32]], "O": [[8.2, 2.088, 2.959], [6.041, 1.169, 4.516], [8.866, 3.469, 6.223], [6.397, 8.837, 3.877], [5.906, 3.891, 6.273], [0.842, 2.72, 6.305], [2.725, 4.444, 5.258], [4.355, 4.241, 10.41], [1.255, 4.134, 2.57], [4.645, 5.21, 2.251], [3.897, 6.72, 8.85], [3.603, 1.55, 6.764], [1.978, 7.421, 0.906], [2.767, 3.935, 7.877], [10.058, 8.638, 0.848], [9.03, 10.06, 4.093], [7.349, 5.89, 9.773], [3.51, 2.785, 1.901], [9.215, 7.015, 6.865], [9.957, 9.762, 7.572], [3.512, 7.351, 4.846], [5.044, 9.156, 0.835], [1.635, 10.014, 0.356], [8.224, 5.732, 2.437], [1.422, 8.476, 3.605], [10.076, 4.925, 10.568], [10.456, 6.166, 4.604], [6.226, 3.267, 1.464], [6.197, 7.123, 6.027]], "Sc": [[8.173, 4.884, 0.641], [7.197, 0.057, 3.363], [5.053, 8.711, 5.346], [7.022, 2.302, 5.849]], "Si": [[2.224, 8.416, 5.017], [10.199, 3.533, 7.176], [1.735, 2.69, 2.012], [0.978, 8.512, 0.186], [4.649, 3.844, 1.331], [5.936, 10.566, 8.265], [10.189, 3.281, 10.363], [3.415, 10.535, 6.703], [0.837, 8.992, 7.728], [5.999, 10.268, 0.068], [7.482, 2.131, 1.474], [0.027, 6.543, 6.175], [1.87, 4.047, 6.54]], "Sr": [[8.029, 9.106, 6.23], [3.079, 9.987, 2.305], [2.035, 1.65, 9.032], [2.342, 6.075, 3.033], [9.776, 3.99, 3.699], [9.64, 7.82, 3.063], [3.826, 2.32, 4.49], [10.256, 0.51, 1.696], [5.007, 2.877, 8.44], [0.568, 0.435, 5.183], [5.247, 6.678, 0.076], [1.863, 5.617, 9.587], [6.284, 6.246, 3.723], [4.192, 5.875, 6.735], [8.715, 0.836, 9.055], [7.48, 5.448, 7.325], [3.5, 8.976, 9.34], [8.882, 7.82, 9.423]]}}, "run_times": ["a learned potential's quench at 7 K/ps in LAMMPS, 4 melts to a run, 4 runs (397 to 403 atoms): 4,090 to 4,182 s each on 4 vCPUs (AMD EPYC).", "a learned potential's quench of 6 small cells in LAMMPS (81 atoms): 199 s on 4 vCPUs (AMD EPYC).", "r²SCAN relaxation, 6 runs (78 to 83 atoms): 33 to 130 s each on 16 vCPUs (AMD EPYC, Intel Xeon).", "r²SCAN single point, 6 runs (78 to 83 atoms): 6 to 14 s each on 16 vCPUs (AMD EPYC, Intel Xeon).", "HSE06 single point, 6 runs (78 to 83 atoms): 15 to 28 s each on 16 vCPUs (AMD EPYC, Intel Xeon)."]}